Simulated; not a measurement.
{"material": "Pnma Ca₂SiO₄(100) on R-3m NaErS₂(0001)", "family": "junctions of semiconductors and insulators", "design": {"substrate": "NaErS2", "film": "Ca2SiO4", "fit": 1}, "method": "One abrupt interface between two stoichiometric slabs in vacuum, at 0 K, with the film strained to the substrate. Indices are on the axes of each space group's standard setting. Each crystal was relaxed beforehand in r²SCAN+rVV10 in VASP. The learned potential PET-MAD ranked its faces and endings, and with D3 chose the arrangement, and but for magnetic metals and some other magnets set the film's thinning and inner displacements and each slab's far face, which DFT holds as they are. r²SCAN+rVV10 in our DFT code (PAW, 480 eV, dipole correction) relaxed up to 6 Å on each side of the interface, and the same atoms of each slab alone, for up to three pairs of endings. The values are those of the pair with the highest work of separation less the cost of its two cuts, which is the potential's less what the bare slabs gain in DFT. Band edges are those of the unstrained bulk crystals in HSE06, plus any spin–orbit shift from r²SCAN in VASP, lined up by the atoms' potentials in each slab's middle, and followed to the interface along any field there.", "check_against_measurements": {"summary": "The valence offsets were compared with published measurements on 103 pairs, whatever face was measured, and the conduction offsets on 40, many of them derived from measured gaps. They were 0.91 and 0.93 eV off (root mean square). Half of the valence offsets were within 0.38 eV, but 19 missed by over 1 eV, and the worst by 3.9 eV. Sorted afterwards, those with a face that is said to be made neutral by a partly filled plane, or with a warning of a field, did no better than predicting no change, and those with a gap of over 6 eV were about 1.2 eV off. The work and the dipole are unchecked. About a fifth of the library was added after this comparison: most of its magnets, ordered alloys and semimetals, every crystal of over 24 atoms, and those with Pr, Nd or a noble gas.", "properties": {"valence offset": {"bar": "missed, with a mean error in a change of 0.92 eV, against a bar of 0.35 and 1.76 for predicting no change", "least_change_taken_as_resolved": "0.95 eV"}, "conduction offset": {"bar": "missed, with a mean error in a change of 0.70 eV, against a bar of 0.35 and 1.42 for predicting no change", "least_change_taken_as_resolved": "0.95 eV"}}}, "known_limit": "Where our DFT code holds a lanthanide's 4f shell in the core, it uses pslibrary's PAW files with an added f projector. That projector was set by agreement with VASP, so a repeat in VASP isn't wholly independent.", "warnings": ["The 4f electrons of Er are held in the core, as for a trivalent atom, by pslibrary's PAW files with an added f projector that was set by agreement with VASP.", "Only those faces of Ca₂SiO₄ that have small cells were tried, so it may have one of lower energy.", "Nothing tests how far the two crystals would react in time, or whether this interface could be grown. Other faces, endings or oxygen contents can give very different values."], "caution": "Some of these results are doubtful; see the notes after them.", "substrate": {"formula": "NaErS2", "space_group": "R-3m", "lattice_lengths_A": [3.914, 3.914, 19.637], "face": "(0001)", "cells_in_the_ending": 2, "outer_planes_before_relaxing": "Na, S₂ at 1.8 Å", "on_the_relaxed_bare_face": "each element's outermost atom lies at a depth of 0.0 Å for Na, 1.4 Å for S and 2.9 Å for Er", "hse06_gap_eV": 3.14, "r2scan_rvv10_gap_without_spin_orbit_coupling_eV": 2.64, "spin_orbit_coupling_included": true, "bare_ionisation_energy_eV": 3.63, "bare_electron_affinity_eV": 0.5}, "film": {"formula": "Ca2SiO4", "space_group": "Pnma", "lattice_lengths_A": [11.174, 6.745, 5.072], "face": "(100)", "cells_in_the_ending": 1, "outer_planes_before_relaxing": "Ca, O₂ at 0.6 Å, SiO at 1.4 Å, O at 2.0 Å", "on_the_relaxed_bare_face": "each element's outermost atom lies at a depth of 0.0 Å for Ca, 0.3 Å for O and 1.0 Å for Si", "note": "The lattice lengths are the unstrained crystal's, and the bare levels the strained film's.", "hse06_gap_eV": 5.93, "r2scan_rvv10_gap_without_spin_orbit_coupling_eV": 4.7, "spin_orbit_coupling_included": false, "bare_ionisation_energy_eV": 5.66, "bare_electron_affinity_eV": -0.27}, "fit": "3 cells of Ca₂SiO₄(100) on 8 of NaErS₂(0001), with [010] along [1-100], in 106.1 Å² and 264 atoms; the film is strained by +2.9% and +0.5% in the plane and −1.7% along its normal", "values": {"valence_offset_eV": -1.37, "conduction_offset_eV": 1.42, "work_of_separation_J_per_m2": 1.22, "shortest_distance_across_A": 2.25, "interface_dipole_eV": 0.66, "alignment": "straddling (type I), with the lower conduction edge in NaErS₂ and the higher valence edge in NaErS₂"}, "standard_errors": {}, "definitions": {"valence_offset_eV": "The film's valence edge less the substrate's.", "conduction_offset_eV": "The film's conduction edge less the substrate's.", "work_of_separation_J_per_m2": "The energy to part the interface into two relaxed slabs, with the film still strained.", "shortest_distance_across_A": "The shortest distance between an atom of the substrate and one of the film.", "interface_dipole_eV": "How far joining raises the film's levels against the substrate's, from where a common vacuum level puts them."}, "search": ["the learned potential PET-MAD, with D3's dispersion, relaxed 32 placings, and has a work of separation of 1.33 J/m² for this one", "NaErS₂(0001) is made neutral by a partly filled outer plane, and ends, before relaxing and in 2 cells of its face, in Na, S₂ at 1.8 Å", "Ca₂SiO₄ ends, before relaxing and in one cell of its face, in Ca, O₂ at 0.6 Å, SiO at 1.4 Å, O at 2.0 Å", "the potential has no spin, and was given Y in place of Er"], "other_endings": [], "bonding": "shortest distance across 2.25 Å (O–Na, the film's atom first); contacts within 1.17 times their covalent radii and 0.7 Å of both atoms' shortest: O–Na 8.5 per nm² at 2.25–2.64 Å, Si–Na 2.8 per nm² at 2.65–2.83 Å, Ca–S 4.7 per nm² at 2.87–3.27 Å", "structure": {"cell_A": [[-5.871, -3.39, 0.0], [7.828, -13.558, 0.0], [0.0, 0.0, 56.0]], "symbols": "Na S S Er Er S S Na Na S S Er Er S S Na Na S S Er Er S S Na Na S S Er Er S S Na Na S S Er Er S S Na Na S S Er Er S S Na Na S S Er Er S S Na Na S S Er Er S S Na Na S S Er Er S S Na Na S S Er Er S S Na Na S S Er Er S S Na Na S S Er Er S S Na Ca O O Si O O Ca Ca O O Si O O Ca Ca O O Si O O Ca Ca O O Si O O Ca Ca O O Si O O Ca Ca O O Si O O Ca Ca O O Si O O Ca Ca O O Si O O Ca Ca O O Si O O Ca Ca O O Si O O Ca Ca O O Si O O Ca Ca O O Si O O Ca Ca O O Si O O Ca Ca O O Si O O Ca Ca O O Si O O Ca Ca O O Si O O Ca Ca O O Si O O Ca Ca O O Si O O Ca Ca O O Si O O Ca Ca O O Si O O Ca Ca O O Si O O Ca Ca O O Si O O Ca Ca O O Si O O Ca Ca O O Si O O Ca", "substrate_atoms": 96, "positions_from_the_learned_potential_A": [[1.93, -10.18, 7.57], [0.0, -11.3, 8.99], [1.95, -7.91, 8.93], [3.93, -9.03, 10.47], [-0.02, -9.05, 10.52], [1.97, -10.16, 12.02], [3.89, -6.79, 12.02], [1.96, -7.91, 13.8], [0.0, -11.3, 13.8], [0.0, -9.04, 15.58], [3.91, -9.04, 15.58], [3.91, -6.78, 17.08], [1.96, -10.17, 17.08], [1.96, -7.91, 18.57], [0.0, -11.3, 18.57], [3.91, -9.04, 20.35], [0.0, -9.04, 20.35], [1.97, -10.19, 22.2], [3.93, -6.82, 22.12], [-0.0, -11.32, 23.72], [1.98, -7.93, 23.68], [3.92, -8.99, 25.31], [-0.06, -9.01, 25.2], [1.82, -10.08, 26.91], [-0.03, -6.79, 7.57], [-1.96, -7.91, 8.99], [-0.01, -4.52, 8.93], [1.97, -5.64, 10.47], [-1.98, -5.66, 10.52], [0.02, -6.77, 12.02], [1.94, -3.4, 12.02], [0.0, -4.52, 13.8], [-1.96, -7.91, 13.8], [-1.96, -5.65, 15.58], [1.96, -5.65, 15.58], [1.96, -3.39, 17.08], [0.0, -6.78, 17.08], [0.0, -4.52, 18.57], [-1.96, -7.91, 18.57], [1.96, -5.65, 20.35], [-1.96, -5.65, 20.35], [0.04, -6.79, 22.1], [1.96, -3.39, 22.04], [-1.96, -7.92, 23.57], [0.0, -4.51, 23.56], [1.98, -5.6, 25.09], [-2.01, -5.63, 25.03], [-0.1, -6.6, 26.5], [-1.98, -3.41, 7.57], [-3.91, -4.52, 8.99], [5.86, -14.69, 8.93], [0.01, -2.25, 10.47], [3.89, -15.83, 10.52], [-1.94, -3.38, 12.02], [7.81, -13.57, 12.02], [-1.96, -1.13, 13.8], [-3.91, -4.52, 13.8], [-3.91, -2.26, 15.58], [0.0, -2.26, 15.58], [0.0, -0.0, 17.08], [-1.96, -3.39, 17.08], [-1.96, -1.13, 18.57], [-3.91, -4.52, 18.57], [0.0, -2.26, 20.35], [-3.91, -2.26, 20.35], [-1.95, -3.34, 22.09], [7.78, -13.54, 22.12], [-3.93, -4.51, 23.55], [5.86, -14.66, 23.69], [0.04, -2.29, 25.16], [-3.92, -2.34, 25.11], [-1.91, -3.5, 26.67], [3.89, -13.57, 7.57], [1.96, -14.69, 8.99], [3.91, -11.3, 8.93], [5.88, -12.42, 10.47], [1.93, -12.44, 10.52], [3.93, -13.55, 12.02], [5.85, -10.18, 12.02], [3.91, -11.3, 13.8], [1.96, -14.69, 13.8], [1.96, -12.43, 15.58], [5.87, -12.43, 15.58], [5.87, -10.17, 17.08], [3.91, -13.56, 17.08], [3.91, -11.3, 18.57], [1.96, -14.69, 18.57], [5.87, -12.43, 20.35], [1.96, -12.43, 20.35], [3.91, -13.53, 22.19], [5.84, -10.19, 22.19], [1.94, -14.69, 23.71], [3.91, -11.31, 23.79], [5.89, -12.42, 25.37], [1.93, -12.48, 25.25], [4.2, -14.03, 27.08], [1.47, -9.51, 48.43], [-0.64, -9.9, 48.11], [2.86, -7.89, 48.11], [4.33, -7.7, 47.4], [5.13, -9.08, 47.15], [2.18, -10.75, 46.84], [1.81, -6.59, 46.39], [-1.23, -8.35, 46.39], [3.95, -7.04, 45.92], [1.01, -8.71, 45.49], [1.82, -10.12, 45.33], [1.02, -11.33, 44.59], [3.27, -10.03, 44.59], [4.59, -8.14, 44.05], [0.36, -7.58, 43.36], [-0.94, -9.49, 42.75], [2.65, -7.4, 42.76], [3.46, -6.17, 42.01], [5.24, -9.28, 41.94], [2.39, -11.12, 41.39], [3.1, -8.95, 40.95], [0.16, -10.64, 40.95], [3.81, -6.78, 40.51], [0.96, -8.61, 39.95], [2.74, -11.72, 39.89], [1.27, -11.79, 39.15], [3.55, -10.49, 39.15], [5.84, -10.31, 38.55], [1.6, -9.75, 37.86], [-0.7, -9.93, 37.26], [2.9, -7.84, 37.26], [4.37, -7.77, 36.52], [5.2, -9.18, 36.45], [2.18, -10.73, 35.9], [1.8, -6.69, 35.46], [-1.14, -8.38, 35.46], [4.02, -7.16, 35.01], [1.0, -8.72, 34.46], [1.82, -10.13, 34.4], [1.02, -11.36, 33.65], [3.3, -10.06, 33.65], [4.6, -8.15, 33.05], [0.36, -7.59, 32.37], [-0.97, -9.47, 31.79], [2.65, -7.39, 31.78], [3.46, -6.17, 31.02], [5.24, -9.27, 31.01], [2.4, -11.1, 30.51], [3.11, -8.97, 30.04], [0.2, -10.64, 30.08], [3.84, -6.82, 29.53], [0.97, -8.64, 29.28], [2.73, -11.74, 29.02], [1.24, -11.87, 28.34], [3.61, -10.55, 28.28], [5.77, -10.18, 27.53], [4.08, -14.03, 48.43], [1.97, -14.42, 48.11], [5.47, -12.41, 48.11], [6.94, -12.21, 47.4], [7.74, -13.6, 47.15], [4.79, -15.27, 46.84], [4.42, -11.11, 46.39], [1.38, -12.87, 46.39], [6.56, -11.56, 45.92], [3.62, -13.23, 45.49], [4.43, -14.64, 45.33], [3.63, -15.85, 44.59], [5.88, -14.55, 44.59], [7.2, -12.66, 44.05], [2.97, -12.1, 43.36], [1.67, -14.01, 42.75], [5.26, -11.92, 42.76], [6.06, -10.69, 42.01], [0.02, -0.24, 41.94], [-2.83, -2.08, 41.39], [5.71, -13.47, 40.95], [2.77, -15.16, 40.95], [6.42, -11.3, 40.51], [3.57, -13.13, 39.95], [-2.47, -2.68, 39.89], [-3.95, -2.75, 39.15], [-1.67, -1.45, 39.15], [0.62, -1.27, 38.55], [4.21, -14.27, 37.86], [1.91, -14.45, 37.26], [5.51, -12.35, 37.26], [6.98, -12.29, 36.52], [-0.02, -0.14, 36.45], [4.79, -15.25, 35.9], [4.41, -11.21, 35.46], [1.47, -12.9, 35.46], [6.63, -11.68, 35.01], [3.61, -13.24, 34.46], [4.43, -14.65, 34.4], [3.63, -15.88, 33.65], [5.91, -14.58, 33.65], [7.21, -12.67, 33.05], [2.97, -12.12, 32.4], [1.65, -14.0, 31.78], [5.27, -11.92, 31.78], [6.06, -10.68, 31.03], [0.02, -0.24, 30.93], [-2.86, -1.97, 30.54], [5.67, -13.41, 30.03], [2.76, -15.11, 30.05], [6.4, -11.26, 29.5], [3.54, -13.14, 29.11], [-2.52, -2.6, 29.07], [-3.98, -2.78, 28.33], [-1.69, -1.43, 28.26], [0.47, -0.99, 27.66], [-1.14, -4.99, 48.43], [-3.25, -5.38, 48.11], [0.26, -3.37, 48.11], [1.72, -3.18, 47.4], [2.52, -4.56, 47.15], [-0.43, -6.23, 46.84], [-0.8, -2.07, 46.39], [-3.84, -3.83, 46.39], [1.34, -2.52, 45.92], [-1.6, -4.19, 45.49], [-0.79, -5.6, 45.33], [-1.59, -6.81, 44.59], [0.66, -5.51, 44.59], [1.98, -3.62, 44.05], [-2.25, -3.06, 43.36], [-3.55, -4.97, 42.75], [0.05, -2.88, 42.76], [0.85, -1.65, 42.01], [2.63, -4.76, 41.94], [-0.22, -6.6, 41.39], [0.49, -4.43, 40.95], [-2.45, -6.12, 40.95], [1.2, -2.26, 40.51], [-1.65, -4.09, 39.95], [0.13, -7.2, 39.89], [-1.34, -7.27, 39.15], [0.94, -5.97, 39.15], [3.23, -5.79, 38.55], [-1.01, -5.23, 37.86], [-3.3, -5.41, 37.26], [0.29, -3.32, 37.26], [1.76, -3.25, 36.52], [2.59, -4.66, 36.45], [-0.43, -6.21, 35.9], [-0.81, -2.17, 35.46], [-3.75, -3.86, 35.46], [1.41, -2.64, 35.01], [-1.61, -4.2, 34.46], [-0.78, -5.61, 34.4], [-1.59, -6.84, 33.65], [0.69, -5.54, 33.65], [1.99, -3.63, 33.05], [-2.23, -3.09, 32.38], [-3.55, -4.96, 31.7], [0.06, -2.89, 31.72], [0.84, -1.65, 30.98], [2.65, -4.75, 30.91], [-0.27, -6.51, 30.5], [0.48, -4.42, 29.92], [-2.44, -6.09, 29.91], [1.17, -2.22, 29.44], [-1.69, -4.0, 29.09], [0.18, -7.24, 29.09], [-1.26, -7.43, 28.29], [1.1, -6.1, 28.33], [3.3, -5.78, 27.64]], "relaxed_positions_A": [[1.93, -10.18, 7.57], [0.0, -11.3, 8.99], [1.95, -7.91, 8.93], [3.93, -9.03, 10.47], [-0.02, -9.05, 10.52], [1.97, -10.16, 12.02], [3.89, -6.79, 12.02], [1.96, -7.91, 13.8], [0.0, -11.3, 13.8], [0.0, -9.04, 15.58], [3.91, -9.04, 15.58], [3.91, -6.78, 17.08], [1.96, -10.17, 17.08], [1.96, -7.91, 18.57], [0.0, -11.3, 18.57], [3.91, -9.04, 20.35], [0.0, -9.04, 20.35], [1.97, -10.2, 22.21], [3.93, -6.82, 22.14], [-0.0, -11.32, 23.7], [1.98, -7.93, 23.66], [3.92, -9.0, 25.25], [-0.06, -9.01, 25.15], [1.81, -10.07, 26.88], [-0.03, -6.79, 7.57], [-1.96, -7.91, 8.99], [-0.01, -4.52, 8.93], [1.97, -5.64, 10.47], [-1.98, -5.66, 10.52], [0.02, -6.77, 12.02], [1.94, -3.4, 12.02], [0.0, -4.52, 13.8], [-1.96, -7.91, 13.8], [-1.96, -5.65, 15.58], [1.96, -5.65, 15.58], [1.96, -3.39, 17.08], [0.0, -6.78, 17.08], [0.0, -4.52, 18.57], [-1.96, -7.91, 18.57], [1.96, -5.65, 20.35], [-1.96, -5.65, 20.35], [0.04, -6.79, 22.11], [1.96, -3.39, 22.06], [-1.95, -7.92, 23.56], [0.01, -4.51, 23.55], [1.98, -5.61, 25.05], [-2.0, -5.63, 24.99], [-0.1, -6.6, 26.48], [-1.98, -3.41, 7.57], [-3.91, -4.52, 8.99], [5.86, -14.69, 8.93], [0.01, -2.25, 10.47], [3.89, -15.83, 10.52], [-1.94, -3.38, 12.02], [7.81, -13.57, 12.02], [-1.96, -1.13, 13.8], [-3.91, -4.52, 13.8], [-3.91, -2.26, 15.58], [0.0, -2.26, 15.58], [0.0, 0.0, 17.08], [-1.96, -3.39, 17.08], [-1.96, -1.13, 18.57], [-3.91, -4.52, 18.57], [0.0, -2.26, 20.35], [-3.91, -2.26, 20.35], [-1.95, -3.34, 22.1], [7.78, -13.53, 22.13], [-3.93, -4.51, 23.54], [5.86, -14.66, 23.67], [0.04, -2.28, 25.11], [-3.91, -2.33, 25.07], [-1.9, -3.5, 26.63], [3.89, -13.57, 7.57], [1.96, -14.69, 8.99], [3.91, -11.3, 8.93], [5.88, -12.42, 10.47], [1.93, -12.44, 10.52], [3.93, -13.55, 12.02], [5.85, -10.18, 12.02], [3.91, -11.3, 13.8], [1.96, -14.69, 13.8], [1.96, -12.43, 15.58], [5.87, -12.43, 15.58], [5.87, -10.17, 17.08], [3.91, -13.56, 17.08], [3.91, -11.3, 18.57], [1.96, -14.69, 18.57], [5.87, -12.43, 20.35], [1.96, -12.43, 20.35], [3.9, -13.53, 22.21], [5.84, -10.19, 22.21], [1.94, -14.69, 23.7], [3.9, -11.31, 23.78], [5.89, -12.43, 25.31], [1.93, -12.48, 25.21], [4.2, -14.05, 27.05], [1.47, -9.51, 48.42], [-0.64, -9.9, 48.1], [2.87, -7.89, 48.1], [4.34, -7.69, 47.39], [5.14, -9.08, 47.14], [2.18, -10.75, 46.83], [1.81, -6.59, 46.38], [-1.23, -8.35, 46.37], [3.96, -7.04, 45.9], [1.01, -8.71, 45.48], [1.82, -10.12, 45.31], [1.02, -11.33, 44.57], [3.27, -10.03, 44.57], [4.59, -8.14, 44.04], [0.36, -7.58, 43.34], [-0.94, -9.49, 42.74], [2.66, -7.4, 42.74], [3.46, -6.17, 42.0], [5.24, -9.28, 41.93], [2.39, -11.12, 41.38], [3.1, -8.95, 40.94], [0.17, -10.64, 40.93], [3.81, -6.78, 40.49], [0.96, -8.61, 39.94], [2.75, -11.72, 39.87], [1.27, -11.79, 39.13], [3.55, -10.49, 39.13], [5.84, -10.31, 38.53], [1.6, -9.75, 37.85], [-0.69, -9.93, 37.25], [2.9, -7.83, 37.24], [4.38, -7.77, 36.5], [5.2, -9.18, 36.44], [2.18, -10.73, 35.89], [1.8, -6.69, 35.44], [-1.14, -8.38, 35.44], [4.02, -7.16, 35.0], [1.0, -8.72, 34.45], [1.83, -10.13, 34.38], [1.02, -11.36, 33.64], [3.3, -10.06, 33.64], [4.6, -8.15, 33.04], [0.36, -7.59, 32.36], [-0.96, -9.47, 31.78], [2.65, -7.39, 31.76], [3.46, -6.17, 31.0], [5.24, -9.27, 30.99], [2.4, -11.1, 30.49], [3.11, -8.97, 30.02], [0.2, -10.65, 30.05], [3.85, -6.82, 29.51], [0.97, -8.64, 29.26], [2.73, -11.73, 28.99], [1.23, -11.86, 28.31], [3.61, -10.55, 28.26], [5.76, -10.18, 27.52], [4.08, -14.03, 48.42], [1.97, -14.42, 48.1], [5.48, -12.4, 48.1], [6.94, -12.21, 47.39], [7.75, -13.6, 47.14], [4.79, -15.27, 46.83], [4.42, -11.11, 46.38], [1.38, -12.86, 46.37], [6.56, -11.56, 45.9], [3.62, -13.23, 45.48], [4.43, -14.63, 45.31], [3.63, -15.85, 44.57], [5.88, -14.55, 44.57], [7.2, -12.66, 44.04], [2.97, -12.1, 43.34], [1.67, -14.01, 42.74], [5.27, -11.92, 42.74], [6.07, -10.69, 42.0], [0.02, -0.24, 41.93], [-2.83, -2.08, 41.38], [5.71, -13.47, 40.94], [2.77, -15.16, 40.93], [6.42, -11.3, 40.49], [3.57, -13.13, 39.94], [-2.47, -2.68, 39.87], [-3.95, -2.75, 39.13], [-1.67, -1.45, 39.13], [0.62, -1.27, 38.53], [4.21, -14.26, 37.85], [1.92, -14.45, 37.25], [5.51, -12.35, 37.24], [6.99, -12.28, 36.5], [-0.02, -0.14, 36.44], [4.79, -15.25, 35.89], [4.41, -11.21, 35.44], [1.47, -12.9, 35.44], [6.63, -11.68, 35.0], [3.61, -13.24, 34.45], [4.44, -14.65, 34.38], [3.63, -15.88, 33.64], [5.91, -14.58, 33.64], [7.21, -12.67, 33.04], [2.98, -12.11, 32.38], [1.65, -14.0, 31.76], [5.27, -11.92, 31.75], [6.06, -10.68, 31.01], [0.02, -0.24, 30.91], [-2.86, -1.97, 30.52], [5.67, -13.41, 30.01], [2.76, -15.11, 30.03], [6.4, -11.26, 29.48], [3.54, -13.14, 29.09], [-2.52, -2.61, 29.05], [-3.98, -2.78, 28.31], [-1.69, -1.44, 28.24], [0.47, -1.01, 27.65], [-1.14, -4.99, 48.42], [-3.25, -5.38, 48.1], [0.26, -3.37, 48.1], [1.73, -3.18, 47.39], [2.53, -4.56, 47.14], [-0.43, -6.23, 46.83], [-0.8, -2.07, 46.38], [-3.84, -3.83, 46.37], [1.35, -2.52, 45.9], [-1.6, -4.19, 45.48], [-0.79, -5.6, 45.31], [-1.59, -6.81, 44.57], [0.66, -5.51, 44.57], [1.98, -3.62, 44.04], [-2.25, -3.06, 43.34], [-3.55, -4.97, 42.74], [0.05, -2.88, 42.74], [0.85, -1.65, 42.0], [2.63, -4.76, 41.93], [-0.22, -6.6, 41.38], [0.49, -4.43, 40.94], [-2.44, -6.12, 40.93], [1.2, -2.26, 40.49], [-1.65, -4.09, 39.94], [0.14, -7.2, 39.87], [-1.34, -7.27, 39.13], [0.94, -5.97, 39.13], [3.23, -5.79, 38.53], [-1.01, -5.23, 37.85], [-3.3, -5.41, 37.25], [0.29, -3.32, 37.24], [1.77, -3.25, 36.5], [2.59, -4.66, 36.44], [-0.43, -6.21, 35.89], [-0.81, -2.17, 35.44], [-3.75, -3.86, 35.44], [1.41, -2.64, 35.0], [-1.61, -4.2, 34.45], [-0.78, -5.61, 34.38], [-1.58, -6.84, 33.64], [0.69, -5.54, 33.64], [1.99, -3.63, 33.04], [-2.23, -3.09, 32.37], [-3.55, -4.96, 31.69], [0.05, -2.89, 31.7], [0.84, -1.65, 30.96], [2.65, -4.75, 30.89], [-0.27, -6.51, 30.49], [0.48, -4.42, 29.91], [-2.43, -6.09, 29.89], [1.17, -2.23, 29.42], [-1.69, -4.01, 29.07], [0.18, -7.24, 29.08], [-1.26, -7.43, 28.27], [1.1, -6.1, 28.31], [3.28, -5.75, 27.64]], "largest_force_eV_per_A": 0.024}, "notes_on_the_results": {"warnings": ["NaErS₂'s bare levels, and so the dipole, are those of its partly filled plane, and may be far from a real surface's. So may the line-up, where the crystals hardly bond."]}, "run_times": ["structure search with the learned potential PET-MAD and D3 (264 atoms): 692 s on 16 vCPUs (AMD EPYC).", "r²SCAN+rVV10 potentials and edges of a bulk crystal in our DFT code, 2 runs (4 to 28 atoms): 5 to 15 s each on 16 vCPUs (AMD EPYC).", "HSE06 band edges of a bulk crystal in our DFT code (4 atoms): 14 s on 16 vCPUs (AMD EPYC).", "HSE06 band edges of a bulk crystal in our DFT code (28 atoms): 21 s on 60 vCPUs (AMD EPYC).", "r²SCAN+rVV10 relaxation of a slab in our DFT code, 3 runs (96 to 264 atoms): 309 to 1,356 s each on 16 vCPUs (Intel Xeon).", "r²SCAN+rVV10 single point of a slab in our DFT code, 3 runs (96 to 264 atoms): 59 to 843 s each on 16 vCPUs (AMD EPYC, Intel Xeon)."]}